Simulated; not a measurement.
{"material": "P6₂22 NbSi₂(10-11) on Pna2₁ BeSiN₂(010)", "family": "metals on semiconductors and insulators", "design": {"substrate": "BeSiN2", "film": "NbSi2", "fit": 1}, "method": "One abrupt interface between two stoichiometric slabs in vacuum, at 0 K, with the film strained to the substrate. Indices are on the axes of each space group's standard setting. Each crystal was relaxed beforehand in r²SCAN+rVV10 in VASP. The learned potential PET-MAD ranked its faces and endings, and with D3 chose the arrangement, and but for magnetic metals and some other magnets set the film's thinning and inner displacements and each slab's far face, which DFT holds as they are. r²SCAN+rVV10 in our DFT code (PAW, 480 eV, dipole correction) relaxed up to 6 Å on each side of the interface, and the same atoms of each slab alone, for up to three pairs of endings. The values are those of the pair with the highest work of separation less the cost of its two cuts, which is the potential's less what the bare slabs gain in DFT. Band edges are those of the unstrained bulk crystals in HSE06, plus any spin–orbit shift from r²SCAN in VASP, lined up by the atoms' potentials in each slab's middle, and followed to the interface along any field there.", "check_against_measurements": {"summary": "The barriers were compared with published measurements on 249 pairs, whatever face was measured and with a pair's two barriers related by its measured gap, and were 0.45 eV off for electrons and 0.53 for holes (root mean square), with the largest misses on wide gaps. Their differences between two substrates under one metal beat predicting none, though for electrons only narrowly without the gaps of over 5 eV, but those between two metals on one substrate didn't: they were 0.44 eV off against 0.38, though 70% of those measured at 0.2 eV or more had the right sign. The works were compared with those of 62 pairs, mostly from liquid drops on ceramics or glass and then raised by 28% (the median by which the solid metals' calculated surface energies exceed their liquids' measured surface tensions), and were 0.76 J/m² too high on average, most of all on nitrides, SiC and diamond, and their differences were worse than predicting none (1.04 against 0.54 J/m²). The dipole is unchecked. Where two metals' barriers were calculated to differ by 0.65 eV or more, the measured difference was typically a third of that, so a ranking of metals is the calculation's, and may not hold in real contacts. The 25 electron barriers that were calculated at 0.6 eV or less, with 1.5 eV or more for holes, were 0.5 eV too low on average. About a fifth of the library was added after this comparison: most of its magnets, ordered alloys and semimetals, every crystal of over 24 atoms, and those with Pr, Nd or a noble gas. Eleven electron barriers with those metals, seven of them Cr's, were then 0.77 eV off, or 0.43 without Cr on BN, which was 2.2 eV too low. Three more were stopped unfinished.", "properties": {"electron barrier": {"bar": "missed, with an error in a change of substrate of 0.63 eV, against a bar of 0.40 and 1.31 for predicting no change", "least_change_taken_as_resolved": "0.65 eV"}, "hole barrier": {"bar": "missed, with an error in a change of substrate of 0.80 eV, against a bar of 0.40 and 1.71 for predicting no change", "least_change_taken_as_resolved": "0.8 eV"}}, "failed": {"a barrier's change between two metals on one substrate": "an error of 0.44 eV, against a bar of 0.40 and 0.38 for predicting no change", "work of separation": "an error in a change of 1.04 J/m², against a bar of 0.45 and 0.54 for predicting no change"}}, "known_limit": "Against measurements of liquid metals on crystals with a gap, this method's works of separation did worse than predicting no change. They are those of ideal, clean faces, and can be many times the measured ones, above all on diamond, SiC and nitrides.", "warnings": ["Nothing tests how far the two crystals would react in time, or whether this interface could be grown. Other faces, endings or oxygen contents can give very different values."], "caution": "Some of these results are doubtful; see the notes after them.", "substrate": {"formula": "BeSiN2", "space_group": "Pna2_1", "lattice_lengths_A": [4.969, 5.739, 4.672], "face": "(010)", "cells_in_the_ending": 1, "outer_planes_before_relaxing": "BeSiN₂, BeSiN₂ at 1.5 Å, BeSiN₂ at 2.9 Å", "on_the_relaxed_bare_face": "each element's outermost atom lies at a depth of 0.0 Å for N, 0.2 Å for Be and 0.2 Å for Si", "hse06_gap_eV": 6.5, "r2scan_rvv10_gap_without_spin_orbit_coupling_eV": 5.76, "spin_orbit_coupling_included": false, "bare_ionisation_energy_eV": 7.64, "bare_electron_affinity_eV": 1.14}, "film": {"formula": "NbSi2", "space_group": "P6_222", "lattice_lengths_A": [4.785, 4.785, 6.576], "face": "(10-11)", "cells_in_the_ending": 1, "outer_planes_before_relaxing": "Si, NbSi at 0.5 Å, Nb at 1.1 Å, NbSi at 1.7 Å", "on_the_relaxed_bare_face": "each element's outermost atom lies at a depth of 0.0 Å for Si and 0.6 Å for Nb", "note": "The lattice lengths are the unstrained crystal's, and the bare levels the strained film's.", "bare_work_function_eV": 4.51}, "fit": "2 cells of NbSi₂(10-11) on 3 of BeSiN₂(010), with [1-210] along [001], in 69.7 Å² and 216 atoms; the film is strained by −2.4% and −4.1% in the plane and +1.5% along its normal", "values": {"electron_barrier_eV": 3.3, "hole_barrier_eV": 3.2, "work_of_separation_J_per_m2": 2.16, "shortest_distance_across_A": 1.78, "interface_dipole_eV": 0.07}, "standard_errors": {"work_of_separation_J_per_m2": 0.18, "electron_barrier_eV": 0.18, "hole_barrier_eV": 0.18, "interface_dipole_eV": 0.2, "shortest_distance_across_A": 0.01}, "definitions": {"electron_barrier_eV": "The substrate's conduction edge less the Fermi level.", "hole_barrier_eV": "The Fermi level less the substrate's valence edge.", "work_of_separation_J_per_m2": "The energy to part the interface into two relaxed slabs, with the film still strained.", "shortest_distance_across_A": "The shortest distance between an atom of the substrate and one of the film.", "interface_dipole_eV": "How far joining raises the film's levels against the substrate's, from where a common vacuum level puts them.", "standard_errors": "Rough allowances for tied endings, a field in a slab, charge in r²SCAN's bands or a semimetal's gap on the k-mesh. They aren't statistical, and leave out the method's own error."}, "search": ["the learned potential PET-MAD, with D3's dispersion, relaxed 120 placings of 6 pairs of endings, and has a work of separation of 2.37 J/m² for this one", "BeSiN₂ ends, before relaxing and in one cell of its face, in BeSiN₂, BeSiN₂ at 1.5 Å, BeSiN₂ at 2.9 Å", "NbSi₂ ends, before relaxing and in one cell of its face, in Si, NbSi at 0.5 Å, Nb at 1.1 Å, NbSi at 1.7 Å", "NbSi₂ is chiral, and the search may have laid it in either hand"], "other_endings": ["in the same DFT with BeSiN₂ ending in another arrangement of the same planes, which ranks 0.06 J/m² behind: electron barrier 3.33 eV, hole barrier 3.17 eV, dipole −0.05 eV and work of separation 2.04 J/m², with a bare ionisation energy of 7.73 eV for BeSiN₂ and Si–N nearest across (its joined cell's furthest atom, of Si, moved 1.07 Å; less sure, for the start of a reaction or of mixing)", "in the same DFT with BeSiN₂ ending in another arrangement of the same planes and NbSi₂ ending in Si, Si at 0.7 Å, NbSi at 1.2 Å, Nb at 1.8 Å (the cut goes through a plane of Si₂, and leaves it partly filled, with Si), which ranks 0.16 J/m² behind: electron barrier 2.95 eV, hole barrier 3.56 eV, dipole +0.47 eV and work of separation 1.79 J/m², with a bare ionisation energy of 7.73 eV for BeSiN₂, a bare work function of 4.65 eV for NbSi₂ and Si–N nearest across (its joined cell's furthest atom, of Si, moved 1.28 Å; less sure, for a rearranged joined cell)", "another pair of endings ties with the first, in this ranking or in the potential's alone, so its values could have come first"], "bonding": "shortest distance across 1.78 Å (Si–N, the film's atom first); contacts within 1.17 times their covalent radii and 0.7 Å of both atoms' shortest: Si–N 4.3 per nm² at 1.78–1.85 Å, Nb–N 2.9 per nm² at 2.23–2.28 Å, Si–Si 1.4 per nm² at 2.51 Å, Nb–Si 2.9 per nm² at 2.58–2.67 Å, Nb–Be 1.4 per nm² at 2.84 Å", "structure": {"cell_A": [[4.672, 0.0, 0.0], [0.0, 14.908, 0.0], [0.0, 0.0, 44.8]], "symbols": "N Si Be N N Be Si N N Si Be N N Be Si N N Si Be N N Be Si N N Si Be N N Be Si N N Si Be N N Be Si N N Si Be N N Be Si N N Si Be N N Be Si N N Si Be N N Be Si N N Si Be N N Be Si N N Si Be N N Be Si N N Si Be N N Be Si N N Si Be N N Be Si N N Si Be N N Be Si N N Si Be N N Be Si N N Si Be N N Be Si N N Si Be N N Be Si N N Si Be N N Be Si N N Si Be N N Be Si N Si Si Si Si Nb Nb Nb Si Si Si Si Si Si Nb Nb Nb Si Si Si Si Si Si Nb Nb Nb Si Si Si Si Si Si Nb Nb Nb Si Si Si Si Si Si Nb Nb Nb Si Si Si Si Si Si Nb Nb Nb Si Si Si Si Si Si Nb Nb Nb Si Si Si Si Si Si Nb Nb Nb Si Si", "substrate_atoms": 144, "positions_from_the_learned_potential_A": [[0.58, 2.9, 6.93], [2.19, 3.06, 7.16], [4.58, 4.34, 7.15], [2.97, 4.52, 7.0], [2.92, 2.04, 8.32], [0.0, 2.04, 8.27], [2.34, 0.42, 8.34], [0.59, 0.37, 8.37], [2.92, 4.59, 9.79], [0.0, 4.54, 9.82], [2.33, 2.91, 9.85], [0.57, 2.9, 9.83], [0.56, 0.42, 11.22], [2.34, 0.41, 11.23], [0.0, 2.06, 11.23], [2.93, 2.09, 11.25], [0.59, 2.88, 12.65], [2.34, 2.91, 12.67], [0.0, 4.56, 12.67], [2.9, 4.55, 12.69], [2.9, 2.06, 14.08], [0.0, 2.07, 14.1], [2.34, 0.42, 14.1], [0.59, 0.39, 14.12], [2.93, 4.58, 15.52], [0.0, 4.55, 15.54], [2.34, 2.89, 15.54], [0.56, 2.91, 15.55], [0.56, 0.42, 16.95], [2.34, 0.41, 16.97], [0.0, 2.06, 16.97], [2.93, 2.09, 16.99], [0.59, 2.88, 18.38], [2.34, 2.9, 18.4], [4.67, 4.56, 18.37], [2.9, 4.54, 18.41], [2.91, 2.06, 19.81], [0.01, 2.06, 19.81], [2.35, 0.42, 19.83], [0.61, 0.38, 19.84], [2.91, 4.59, 21.22], [4.64, 4.55, 21.18], [2.35, 2.92, 21.29], [0.59, 2.96, 21.24], [0.69, 0.52, 22.59], [2.31, 0.61, 22.5], [0.03, 2.09, 22.61], [2.97, 2.11, 22.69], [0.58, 7.86, 6.93], [2.19, 8.02, 7.16], [4.58, 9.31, 7.15], [2.97, 9.49, 7.0], [2.92, 7.01, 8.32], [0.0, 7.01, 8.27], [2.34, 5.39, 8.34], [0.59, 5.34, 8.37], [2.92, 9.55, 9.79], [0.0, 9.51, 9.82], [2.33, 7.87, 9.85], [0.57, 7.87, 9.83], [0.56, 5.39, 11.22], [2.34, 5.38, 11.23], [0.0, 7.03, 11.23], [2.93, 7.06, 11.25], [0.59, 7.85, 12.65], [2.34, 7.88, 12.67], [0.0, 9.53, 12.67], [2.9, 9.52, 12.69], [2.9, 7.03, 14.08], [0.0, 7.04, 14.1], [2.34, 5.39, 14.1], [0.59, 5.36, 14.12], [2.93, 9.55, 15.52], [0.0, 9.52, 15.54], [2.34, 7.86, 15.54], [0.56, 7.88, 15.55], [0.56, 5.39, 16.95], [2.34, 5.38, 16.97], [0.0, 7.03, 16.97], [2.93, 7.06, 16.99], [0.59, 7.86, 18.39], [2.33, 7.89, 18.38], [0.0, 9.54, 18.39], [2.9, 9.52, 18.4], [2.89, 7.04, 19.8], [4.65, 7.06, 19.82], [2.32, 5.41, 19.79], [0.58, 5.39, 19.81], [2.94, 9.53, 21.2], [0.01, 9.51, 21.26], [2.33, 7.87, 21.23], [0.55, 7.88, 21.31], [0.55, 5.4, 22.6], [2.27, 5.48, 22.51], [4.65, 7.09, 22.76], [2.92, 7.03, 22.62], [0.58, 12.83, 6.93], [2.19, 12.99, 7.16], [4.58, 14.28, 7.15], [2.97, 14.46, 7.0], [2.92, 11.98, 8.32], [0.0, 11.98, 8.27], [2.34, 10.36, 8.34], [0.59, 10.31, 8.37], [2.92, 14.52, 9.79], [0.0, 14.48, 9.82], [2.33, 12.84, 9.85], [0.57, 12.84, 9.83], [0.56, 10.36, 11.22], [2.34, 10.35, 11.23], [0.0, 12.0, 11.23], [2.93, 12.03, 11.25], [0.59, 12.82, 12.65], [2.34, 12.85, 12.67], [0.0, 14.5, 12.67], [2.9, 14.49, 12.69], [2.9, 12.0, 14.08], [0.0, 12.01, 14.1], [2.34, 10.36, 14.1], [0.59, 10.33, 14.12], [2.93, 14.51, 15.52], [0.0, 14.49, 15.54], [2.34, 12.83, 15.54], [0.56, 12.85, 15.55], [0.56, 10.36, 16.95], [2.34, 10.35, 16.97], [0.0, 12.0, 16.97], [2.93, 12.03, 16.99], [0.59, 12.81, 18.4], [2.34, 12.85, 18.4], [0.01, 14.49, 18.4], [2.91, 14.48, 18.42], [2.9, 12.01, 19.82], [4.67, 12.02, 19.87], [2.34, 10.38, 19.78], [0.59, 10.33, 19.85], [2.96, 14.52, 21.27], [0.04, 14.5, 21.3], [2.33, 12.86, 21.3], [0.57, 12.85, 21.38], [0.62, 10.34, 22.66], [2.25, 10.48, 22.36], [0.01, 12.02, 22.84], [2.93, 11.94, 22.65], [1.31, 7.07, 37.72], [0.6, 9.36, 37.87], [2.6, 12.21, 37.18], [3.43, 9.37, 36.49], [1.29, 14.32, 36.54], [0.19, 11.42, 36.06], [1.27, 8.59, 35.35], [3.59, 13.53, 35.35], [2.48, 10.82, 34.87], [1.32, 12.9, 34.25], [3.66, 7.91, 34.21], [0.14, 10.02, 33.59], [1.21, 7.24, 33.07], [3.61, 12.17, 33.02], [2.47, 9.35, 32.45], [1.27, 13.97, 31.87], [1.22, 11.45, 31.81], [0.14, 8.68, 31.32], [3.65, 10.79, 30.69], [3.65, 13.26, 30.67], [2.48, 7.9, 30.03], [1.22, 12.59, 29.55], [1.27, 10.08, 29.49], [0.14, 7.25, 28.93], [3.61, 11.87, 28.32], [3.55, 9.35, 28.27], [0.13, 14.05, 27.81], [1.34, 8.64, 27.13], [1.3, 11.11, 27.12], [2.45, 13.3, 26.54], [3.47, 10.5, 25.87], [3.66, 8.02, 26.01], [0.14, 12.62, 25.44], [1.1, 9.74, 24.79], [2.03, 7.36, 24.17], [2.44, 12.09, 24.34], [3.65, 14.53, 37.72], [2.93, 1.9, 37.87], [0.26, 4.75, 37.18], [1.1, 1.92, 36.49], [3.63, 6.86, 36.54], [2.53, 3.97, 36.06], [3.61, 1.14, 35.35], [1.26, 6.07, 35.35], [0.15, 3.36, 34.87], [3.66, 5.44, 34.25], [1.33, 0.46, 34.21], [2.48, 2.57, 33.59], [3.55, 14.7, 33.07], [1.28, 4.72, 33.02], [0.13, 1.9, 32.45], [3.61, 6.51, 31.87], [3.55, 4.0, 31.81], [2.48, 1.23, 31.32], [1.32, 3.33, 30.69], [1.32, 5.8, 30.67], [0.14, 0.45, 30.03], [3.56, 5.15, 29.56], [3.61, 2.63, 29.5], [2.45, 14.71, 28.93], [1.29, 4.42, 28.34], [1.2, 1.9, 28.25], [2.5, 6.58, 27.78], [3.63, 1.24, 27.14], [3.68, 3.74, 27.18], [0.19, 5.82, 26.47], [1.17, 3.02, 25.96], [1.24, 0.54, 25.98], [2.51, 5.14, 25.5], [3.46, 2.42, 24.8], [3.6, 14.74, 24.91], [0.28, 4.52, 24.2]], "relaxed_positions_A": [[0.58, 2.9, 6.93], [2.19, 3.06, 7.16], [4.58, 4.34, 7.15], [2.97, 4.52, 7.0], [2.92, 2.04, 8.32], [0.0, 2.04, 8.27], [2.34, 0.42, 8.34], [0.59, 0.37, 8.37], [2.92, 4.59, 9.79], [0.0, 4.54, 9.82], [2.33, 2.91, 9.85], [0.57, 2.9, 9.83], [0.56, 0.42, 11.22], [2.34, 0.41, 11.23], [0.0, 2.06, 11.23], [2.93, 2.09, 11.25], [0.59, 2.88, 12.65], [2.34, 2.91, 12.67], [0.0, 4.56, 12.67], [2.9, 4.55, 12.69], [2.9, 2.06, 14.08], [0.0, 2.07, 14.1], [2.34, 0.42, 14.1], [0.59, 0.39, 14.12], [2.93, 4.58, 15.52], [0.0, 4.55, 15.54], [2.34, 2.89, 15.54], [0.56, 2.91, 15.55], [0.56, 0.42, 16.95], [2.34, 0.41, 16.97], [0.0, 2.06, 16.97], [2.93, 2.09, 16.99], [0.59, 2.88, 18.39], [2.34, 2.9, 18.41], [4.67, 4.55, 18.39], [2.9, 4.54, 18.41], [2.91, 2.06, 19.82], [0.01, 2.05, 19.83], [2.35, 0.41, 19.85], [0.6, 0.37, 19.85], [2.91, 4.58, 21.23], [4.65, 4.54, 21.2], [2.35, 2.91, 21.31], [0.59, 2.95, 21.25], [0.68, 0.52, 22.6], [2.29, 0.62, 22.53], [0.03, 2.09, 22.67], [2.97, 2.1, 22.7], [0.58, 7.86, 6.93], [2.19, 8.02, 7.16], [4.58, 9.31, 7.15], [2.97, 9.49, 7.0], [2.92, 7.01, 8.32], [0.0, 7.01, 8.27], [2.34, 5.39, 8.34], [0.59, 5.34, 8.37], [2.92, 9.55, 9.79], [0.0, 9.51, 9.82], [2.33, 7.87, 9.85], [0.57, 7.87, 9.83], [0.56, 5.39, 11.22], [2.34, 5.38, 11.23], [0.0, 7.03, 11.23], [2.93, 7.06, 11.25], [0.59, 7.85, 12.65], [2.34, 7.88, 12.67], [0.0, 9.53, 12.67], [2.9, 9.52, 12.69], [2.9, 7.03, 14.08], [0.0, 7.04, 14.1], [2.34, 5.39, 14.1], [0.59, 5.36, 14.12], [2.93, 9.55, 15.52], [0.0, 9.52, 15.54], [2.34, 7.86, 15.54], [0.56, 7.88, 15.55], [0.56, 5.39, 16.95], [2.34, 5.38, 16.97], [0.0, 7.03, 16.97], [2.93, 7.06, 16.99], [0.59, 7.86, 18.39], [2.33, 7.88, 18.4], [0.0, 9.53, 18.4], [2.9, 9.52, 18.41], [2.89, 7.04, 19.81], [4.66, 7.05, 19.83], [2.33, 5.4, 19.81], [0.58, 5.39, 19.82], [2.94, 9.53, 21.23], [0.01, 9.51, 21.29], [2.33, 7.86, 21.26], [0.56, 7.87, 21.3], [0.56, 5.4, 22.6], [2.3, 5.43, 22.56], [4.66, 7.09, 22.76], [2.92, 7.02, 22.66], [0.58, 12.83, 6.93], [2.19, 12.99, 7.16], [4.58, 14.28, 7.15], [2.97, 14.46, 7.0], [2.92, 11.98, 8.32], [0.0, 11.98, 8.27], [2.34, 10.36, 8.34], [0.59, 10.31, 8.37], [2.92, 14.52, 9.79], [0.0, 14.48, 9.82], [2.33, 12.84, 9.85], [0.57, 12.84, 9.83], [0.56, 10.36, 11.22], [2.34, 10.35, 11.23], [0.0, 12.0, 11.23], [2.93, 12.03, 11.25], [0.59, 12.82, 12.65], [2.34, 12.85, 12.67], [0.0, 14.5, 12.67], [2.9, 14.49, 12.69], [2.9, 12.0, 14.08], [0.0, 12.01, 14.1], [2.34, 10.36, 14.1], [0.59, 10.33, 14.12], [2.93, 14.51, 15.52], [0.0, 14.49, 15.54], [2.34, 12.83, 15.54], [0.56, 12.85, 15.55], [0.56, 10.36, 16.95], [2.34, 10.35, 16.97], [0.0, 12.0, 16.97], [2.93, 12.03, 16.99], [0.59, 12.81, 18.4], [2.34, 12.85, 18.41], [0.01, 14.49, 18.42], [2.91, 14.48, 18.43], [2.9, 12.01, 19.83], [4.67, 12.03, 19.89], [2.34, 10.37, 19.81], [0.59, 10.33, 19.87], [2.95, 14.52, 21.29], [0.03, 14.5, 21.33], [2.32, 12.85, 21.33], [0.56, 12.84, 21.4], [0.63, 10.34, 22.69], [2.26, 10.46, 22.4], [0.0, 12.01, 22.89], [2.91, 11.93, 22.67], [1.27, 7.13, 37.87], [0.56, 9.42, 38.01], [2.56, 12.27, 37.32], [3.4, 9.43, 36.63], [1.25, 14.38, 36.68], [0.16, 11.48, 36.2], [1.24, 8.65, 35.5], [3.55, 13.59, 35.49], [2.45, 10.88, 35.01], [1.28, 12.96, 34.39], [3.62, 7.97, 34.35], [0.1, 10.08, 33.73], [1.18, 7.3, 33.21], [3.58, 12.23, 33.16], [2.43, 9.41, 32.59], [1.24, 14.03, 32.01], [1.18, 11.51, 31.95], [0.1, 8.74, 31.46], [3.62, 10.85, 30.83], [3.62, 13.32, 30.81], [2.44, 7.96, 30.17], [1.17, 12.66, 29.66], [1.23, 10.14, 29.59], [0.11, 7.31, 29.06], [3.56, 11.94, 28.43], [3.51, 9.4, 28.35], [0.1, 14.12, 27.89], [1.29, 8.7, 27.21], [1.25, 11.15, 27.21], [2.42, 13.35, 26.62], [3.38, 10.58, 25.94], [3.61, 8.07, 26.07], [0.13, 12.66, 25.49], [1.02, 9.76, 24.86], [2.02, 7.37, 24.21], [2.42, 12.24, 24.36], [3.61, 14.59, 37.87], [2.9, 1.96, 38.01], [0.23, 4.81, 37.32], [1.06, 1.98, 36.63], [3.59, 6.92, 36.68], [2.49, 4.03, 36.2], [3.57, 1.2, 35.5], [1.22, 6.13, 35.49], [0.11, 3.42, 35.01], [3.62, 5.5, 34.39], [1.29, 0.52, 34.35], [2.44, 2.63, 33.73], [3.51, 14.76, 33.21], [1.24, 4.78, 33.16], [0.09, 1.96, 32.59], [3.57, 6.57, 32.01], [3.52, 4.06, 31.95], [2.44, 1.29, 31.46], [1.28, 3.39, 30.83], [1.28, 5.86, 30.81], [0.1, 0.51, 30.17], [3.52, 5.21, 29.7], [3.56, 2.68, 29.62], [2.43, 14.78, 29.03], [1.24, 4.48, 28.47], [1.17, 1.96, 28.38], [2.47, 6.66, 27.91], [3.6, 1.33, 27.23], [3.62, 3.81, 27.31], [0.13, 5.89, 26.61], [1.07, 3.09, 26.12], [1.25, 0.6, 26.07], [2.46, 5.2, 25.62], [3.39, 2.58, 24.84], [3.58, 14.83, 25.04], [0.36, 4.51, 24.22]], "largest_force_eV_per_A": 0.073}, "notes_on_the_results": {"warnings": ["The crystals have begun to react or mix, and the values include that. These atoms have lost at least half of their shortest bonds to their own crystal, and are bonded to the other: 1 Si of NbSi₂ (from Si to N)."]}, "run_times": ["structure search with the learned potential PET-MAD and D3 (216 atoms): 1,726 s on 16 vCPUs (AMD EPYC).", "r²SCAN+rVV10 potentials and edges of a bulk crystal in our DFT code (16 atoms): 6 s on 16 vCPUs (AMD EPYC).", "HSE06 band edges of a bulk crystal in our DFT code (16 atoms): 7 s on 16 vCPUs (AMD EPYC).", "r²SCAN+rVV10 relaxation of a slab in our DFT code, 7 runs (72 to 216 atoms): 71 to 1,127 s each on 16 vCPUs (Intel Xeon).", "r²SCAN+rVV10 single point of a slab in our DFT code, 7 runs (72 to 216 atoms): 54 to 474 s each on 16 vCPUs (AMD EPYC, Intel Xeon)."]}